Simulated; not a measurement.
{"film": "amorphous In–Zn oxide (In:Zn = 5:1)", "defect": "an added N₂ molecule", "series": "N₂ molecules in amorphous In–Zn oxide (In:Zn = 5:1), from site to site", "method": "Plane-wave PAW DFT in our DFT code, at the one k-point (¼, ¼, ¼) and at the film's own fixed lattice. r²SCAN found the structures, with the middle of a smooth cutoff at 330 eV in the searches and then at 540 eV. HSE06, DD-PBE0 and HISS are single points at those structures, at 510 eV. DD-PBE0 has 1/ε∞ = 0.244 of exact exchange, by the film's calculated ε∞, and HISS is a double range-separated hybrid. An even number of electrons was relaxed without spin, and then tested for a lower magnetic state in r²SCAN, but not in the hybrids. \"HSE06, relaxed\" is no single point, but has each structure converged again in HSE06. At each charge DFT relaxed starting structures about the site. Where a first round of those gave a form of the wanted sort, with an even number of electrons, a learned potential proposed more. The lowest form of that sort was taken, which needn't be the lowest in the cell. Where hops were searched, it then settled, step by step, into any lower minimum that it reaches with its charge kept, either over less than 0.2 eV or, if that minimum is no hop away, by a way no higher than its lowest hop. The film wasn't annealed about it. Only whole, neutral N₂ was searched. The first starts lay within about 3.5 Å of the chosen O, and were followed wherever they relaxed to. No dispersion correction was added, which would lower a molecule's energy in the film. Its turning and rattling are treated as harmonic vibrations, which is crude in a wide void. A formation energy counts from the free molecule at rest. The edges are from a 2×2×2 mesh through Γ. Electrons that spread over more than a quarter of the atoms are the band's, and give no value. Atoms' charges and spins, lengths and harmonic wavenumbers are r²SCAN's, the last with all but the defect's own atoms held. A free energy adds the ideal gases, those atoms' modes and an O₂'s spin states, less the chosen O's three modes for each O of the film that those atoms include or replace, and no other change in the film's vibrations or edges. To see whether the glass itself had relaxed, each of r²SCAN's forms was undone and relaxed, which can miss a gain. A form one hop away wasn't, and may include one. It's the end of a hop that was recorded, and others may end lower. In, Ga and Zn count as bonded to O, F or N within 2.65, 2.35 and 2.5 Å, and to Cl within 0.35 more. Two anions are bonded within 2.1 Å, or 2.3 with Cl. A metal's count of O leaves out an added O₂. Its bond to O is broken or made if it passes that length by 0.15 Å on both sides. Coordinates are in Å from the middle of the defect's anions, or from the O that has most of a lone hole, as are a form's distances to the chosen site and to other forms. The film's change leaves out any atom that is added or taken out, with its bonds.", "film's_making": "The film is modelled by 7 cubic, periodic and stoichiometric cells of 174 atoms, with no surface and no hydrogen of their own. A learned potential cooled each from a melt, at 30 K/ps from 1,900 to 700 K, at no pressure. Most compositions were cooled more slowly, but those like this one then tend to crystallise. 1 more of this film's cells was dropped for beginning to crystallise. r²SCAN relaxed the cells to zero pressure, though a cube keeps a shear stress of about 1 GPa, and aged them: it put a vacancy (neutral, and +2) or a proton at each O, or a hydride beside each metal atom, relaxed, undid that and relaxed again, and kept any form that was over 0.04 eV lower with no O–O or metal–metal bond. A wider search can still find lower ones. A sputtered or ALD film isn't made so, and its structure may differ.", "known_errors": "At 30 sites of ten such defects in three compositions, r²SCAN's search was repeated with up to twice the starts and other random shakes. Of their 55 forms, 51 kept their energy within 0.05 eV. The other four differed by 0.3 to 0.5 eV (20 to 35% of r²SCAN's mean gap), two each way, so a search can miss a lower form. In cells four times as large, relaxed again in r²SCAN at the lower cutoff and with no new search, 55 formation energies moved by 0.13 eV, and 39 levels by 0.12 (root mean squares; both about 9% of that gap). Those of charged added O, of two holes and of two trapped electrons moved by up to 0.5. At the same structures, 16 r²SCAN levels differed in VASP by 0.04 eV, and 47 formation energies by 0.08 (root mean squares; 3 and 6% of that gap).", "lab_check": "No energy or level of this defect in an amorphous film was compared with a measurement, so those and their trends with composition are unchecked.", "cell": {"atoms": "In60 Zn12 O102", "side_Å": 13.25, "film's_density_g/cm³": 6.63}, "site": "cell 4, site 98, an O that was chosen beside its cell's widest void", "cell's_gap_eV": {"r²SCAN": 0.75, "HSE06": 1.75, "DD-PBE0": 2.38, "HISS": 2.64, "HSE06, relaxed": 1.83}, "charges": [{"charge": "0", "starting_structures": "27", "it_is": "an N₂ molecule", "bonds": ["N–N at 1.097 Å"], "its_anions": [{"atom": "N", "its_metals_(and_how_many_O_each_has)": "none", "Bader_charge_e": -0.02}, {"atom": "N", "its_metals_(and_how_many_O_each_has)": "In at 2.61 Å (5 O)", "Bader_charge_e": -0.1}], "from_the_chosen_site_Å": 2.88, "film's_change": {"furthest_move": "O by 0.14 Å"}, "atoms_within_3.5_Å_xyz": "N 0.49 -0.23 -0.09; N -0.49 0.23 0.09; Zn 1.09 1.81 1.82; O 0.32 -2.39 -1.44; O 0.14 0.40 2.89; O 2.19 0.73 -1.82; O 0.11 -2.62 1.40; O 0.63 2.92 0.14; O -2.48 -1.23 -1.13; O -1.74 1.33 -2.05; In -1.31 -2.71 -0.15; In 1.42 -1.21 2.37; O 2.72 0.28 1.41; In -2.98 0.87 -0.34; Zn -1.65 -0.48 -2.79; In 1.67 -1.24 -2.69; O -2.41 2.15 1.19", "its_own_atoms'_wavenumbers_cm⁻¹": [2347, 281, 231, 225, 181, 147], "formation_energy_eV": {"r²SCAN": 0.87, "HSE06": 1.24, "DD-PBE0": 1.23, "HISS": 1.11, "HSE06, relaxed": 1.24}, "to_add_for_a_free_energy_eV": {"against": "1 bar of N₂", "100 °C": 0.62}}], "note_on_the_runs": "A run of rough relaxations has up to four, with the time of all and the steps of the longest.", "run_times": ["rough r²SCAN relaxations of a search, in our DFT code, 8 runs (174 to 176 atoms): 172 to 5,024 s each on 4 vCPUs (AMD EPYC, Intel Xeon).", "relaxations with a learned potential, and not DFT (176 atoms): 9 s on one shared H100.", "r²SCAN relaxation and single point, in our DFT code (176 atoms): 413 s on 8 vCPUs (Intel Xeon).", "single points in HSE06, DD-PBE0, HISS, with the search for lower states, in our DFT code (176 atoms): 59 s on one H100.", "HSE06 relaxation and single point, in our DFT code (176 atoms): 28 s on one H100.", "r²SCAN force constants by finite differences, in our DFT code, 2 runs (174 to 176 atoms): 242 to 415 s each on 8 vCPUs (AMD EPYC).", "the molecule N₂ in each method, with its modes, in our DFT code (2 atoms): 167 s on 8 vCPUs (AMD EPYC).", "rough r²SCAN relaxations of a search, in our DFT code (174 atoms): 12 s on one H200.", "r²SCAN relaxation and single point, in our DFT code (174 atoms): 16 s on one H200.", "single points in HSE06, DD-PBE0, HISS, with the search for lower states, in our DFT code (174 atoms): 54 s on one H200.", "HSE06 relaxation and single point, in our DFT code (174 atoms): 27 s on one H200.", "single points in r²SCAN, HSE06, DD-PBE0, HISS, with the search for lower states, in our DFT code (174 atoms): 130 s on one H200.", "single points in HSE06, with the search for lower states, in our DFT code (174 atoms): 44 s on one H200."]}